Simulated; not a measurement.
{"material": "amorphous Si₇₂Ta₁₄Y₁₄ oxynitride with 22% N", "family": "silicate, aluminate and oxynitride glasses", "design": {"Al": 0, "Mg": 0, "Sr": 0, "La": 0, "Y": 14, "Sc": 0, "Ta": 14, "Ti": 0, "nitrogen": 22}, "nominal_atomic_percent": {"Si": 25.7, "Ta": 5.0, "Y": 5.0, "O": 50.16, "N": 14.15}, "method": "One small cell of this glass, which a learned potential quenched from the melt. r²SCAN in the DFT code relaxed the atoms without spin, in a cell whose volume the potential had set, and HSE06 was run on the result. A gap lies between a cell's highest filled and lowest empty levels at Γ, so tail and defect states count. The formation energy is from the elements' crystals and O₂ and N₂ molecules, with no correction. The quench is many orders of magnitude faster than any real melt's, and the glass has no hydrogen or pores, so a deposited film may be denser or lighter. This composition may crystallise, unmix or lose nitrogen when it is really melted.", "check_against_measurements": "None of these values has been checked against measurements.", "atoms_in_the_cell": {"N": 11, "O": 40, "Si": 21, "Ta": 4, "Y": 3}, "shows_crystalline_order": false, "formation_energy_ev_per_atom": -2.51, "r2scan_gap_ev": 2.738, "hse06_gap_ev": 3.68, "relaxation": {"converged": true, "steps": 10, "energy_change_ev": -0.219, "largest_force_left_ev_per_angstrom": 0.028}, "structure_from_the_learned_potential": {"cubic_cell_side_angstrom": 10.292, "positions_angstrom": {"N": [[10.077, 4.092, 7.531], [2.384, 1.667, 0.571], [6.749, 7.252, 2.271], [3.958, 9.465, 0.49], [5.602, 5.003, 1.188], [8.999, 2.937, 4.986], [7.449, 9.05, 0.568], [5.18, 5.27, 3.938], [9.685, 3.007, 2.387], [1.135, 7.839, 4.146], [7.486, 1.562, 3.129]], "O": [[7.556, 4.442, 6.648], [0.568, 1.411, 7.913], [0.622, 6.156, 9.088], [3.408, 9.617, 5.989], [5.508, 10.086, 2.68], [3.398, 6.668, 5.432], [9.203, 9.823, 8.829], [6.991, 0.933, 9.375], [0.7, 6.338, 6.36], [5.838, 2.719, 7.586], [6.287, 10.255, 7.185], [5.149, 2.494, 2.174], [1.6, 9.774, 2.034], [8.723, 6.81, 7.681], [8.245, 1.975, 7.338], [8.858, 7.284, 4.948], [3.083, 3.857, 5.583], [3.796, 5.458, 9.341], [4.989, 1.928, 4.46], [9.092, 6.607, 0.736], [7.276, 2.936, 0.805], [2.298, 3.258, 8.614], [3.681, 0.972, 8.526], [0.116, 2.972, 10.024], [6.339, 5.034, 8.941], [7.719, 4.755, 3.11], [8.5, 0.053, 5.276], [5.443, 7.398, 9.991], [5.055, 5.159, 6.677], [1.206, 7.422, 1.274], [1.063, 4.944, 1.049], [4.687, 2.913, 9.984], [1.445, 9.755, 9.602], [0.753, 9.193, 7.037], [2.513, 3.411, 2.837], [5.969, 7.454, 5.767], [9.444, 8.549, 2.379], [2.911, 7.644, 7.68], [8.973, 0.936, 0.821], [10.208, 5.231, 4.026]], "Si": [[6.355, 5.609, 2.655], [6.194, 4.324, 7.508], [9.998, 5.897, 7.717], [4.993, 6.26, 5.368], [8.36, 2.138, 1.713], [5.696, 3.337, 0.873], [0.399, 6.298, 0.438], [8.186, 0.024, 10.023], [0.473, 10.124, 8.347], [0.802, 8.421, 2.522], [5.771, 1.308, 3.155], [8.774, 3.363, 6.645], [9.122, 4.082, 3.637], [8.242, 7.806, 1.531], [3.318, 2.183, 9.484], [2.391, 10.196, 0.624], [0.651, 2.926, 8.519], [0.009, 6.687, 4.791], [8.407, 1.402, 4.538], [5.23, 5.778, 9.945], [6.779, 1.377, 7.808]], "Ta": [[3.966, 3.571, 4.057], [5.583, 8.735, 1.208], [1.147, 3.116, 1.41], [2.225, 8.276, 5.996]], "Y": [[4.357, 9.35, 8.111], [7.837, 8.42, 6.386], [2.853, 5.349, 7.453]]}}, "structure_relaxed_by_dft": {"cubic_cell_side_angstrom": 10.292, "positions_angstrom": {"N": [[10.037, 4.087, 7.531], [2.346, 1.7, 0.54], [6.77, 7.236, 2.29], [4.036, 9.58, 0.436], [5.596, 4.962, 1.216], [8.968, 2.936, 4.973], [7.457, 9.055, 0.575], [5.18, 5.237, 3.953], [9.677, 2.988, 2.386], [1.151, 7.836, 4.124], [7.471, 1.538, 3.122]], "O": [[7.548, 4.438, 6.644], [0.571, 1.43, 7.973], [0.616, 6.127, 9.069], [3.408, 9.602, 5.95], [5.493, 10.036, 2.753], [3.417, 6.678, 5.475], [9.248, 9.813, 8.862], [7.033, 0.941, 9.37], [0.68, 6.335, 6.356], [5.858, 2.729, 7.629], [6.264, 10.25, 7.199], [5.113, 2.426, 2.165], [1.648, 9.765, 2.025], [8.705, 6.823, 7.679], [8.224, 1.948, 7.285], [8.865, 7.238, 4.905], [3.095, 3.87, 5.532], [3.815, 5.463, 9.345], [5.0, 1.927, 4.485], [9.092, 6.596, 0.728], [7.252, 2.895, 0.805], [2.278, 3.323, 8.617], [3.638, 1.043, 8.461], [0.1, 3.037, 10.03], [6.365, 5.052, 8.96], [7.722, 4.746, 3.117], [8.504, 0.05, 5.262], [5.416, 7.354, 10.101], [5.045, 5.156, 6.715], [1.221, 7.431, 1.227], [1.076, 4.968, 1.072], [4.671, 2.924, 9.986], [1.501, 9.748, 9.591], [0.782, 9.254, 7.021], [2.498, 3.401, 2.814], [5.987, 7.418, 5.738], [9.468, 8.552, 2.358], [2.879, 7.688, 7.7], [8.995, 0.932, 0.827], [10.231, 5.2, 4.017]], "Si": [[6.356, 5.605, 2.668], [6.2, 4.329, 7.532], [9.973, 5.902, 7.702], [4.988, 6.236, 5.382], [8.339, 2.115, 1.717], [5.675, 3.294, 0.897], [0.394, 6.305, 0.418], [8.21, 0.026, 10.017], [0.504, 10.129, 8.358], [0.825, 8.411, 2.502], [5.741, 1.268, 3.173], [8.749, 3.347, 6.638], [9.12, 4.084, 3.632], [8.249, 7.791, 1.552], [3.293, 2.218, 9.463], [2.426, 10.229, 0.615], [0.644, 2.949, 8.526], [0.034, 6.676, 4.764], [8.385, 1.401, 4.533], [5.246, 5.747, 9.979], [6.77, 1.367, 7.812]], "Ta": [[3.962, 3.555, 4.034], [5.6, 8.745, 1.209], [1.128, 3.137, 1.408], [2.221, 8.299, 5.995]], "Y": [[4.309, 9.391, 8.144], [7.826, 8.385, 6.313], [2.862, 5.425, 7.487]]}}, "run_times": ["a learned potential's quench at 7 K/ps in LAMMPS, 4 melts to a run, 4 runs (398 atoms): 3,208 to 3,601 s each on 4 vCPUs (Intel Xeon).", "a learned potential's quench of 6 small cells in LAMMPS (81 atoms): 176 s on 4 vCPUs (Intel Xeon).", "r²SCAN relaxation, 6 runs (79 to 81 atoms): 52 to 84 s each on 16 vCPUs (AMD EPYC).", "r²SCAN single point, 6 runs (79 to 81 atoms): 6 to 10 s each on 16 vCPUs (AMD EPYC, Intel Xeon).", "HSE06 single point, 6 runs (79 to 81 atoms): 20 to 25 s each on 16 vCPUs (AMD EPYC)."]}